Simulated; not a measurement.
{"material": "Fm-3m Mg₂Ge(110) on R3c ZnSnO₃(11-20)", "family": "junctions of semiconductors and insulators", "design": {"substrate": "ZnSnO3", "film": "Mg2Ge", "fit": 1}, "method": "One abrupt interface between two stoichiometric slabs in vacuum, at 0 K, with the film strained to the substrate. Indices are on the axes of each space group's standard setting. Each crystal was relaxed beforehand in r²SCAN+rVV10 in VASP. The learned potential PET-MAD ranked its faces and endings, and with D3 chose the arrangement, and but for magnetic metals and some other magnets set the film's thinning and inner displacements and each slab's far face, which DFT holds as they are. r²SCAN+rVV10 in our DFT code (PAW, 480 eV, dipole correction) relaxed up to 6 Å on each side of the interface, and the same atoms of each slab alone, for up to three pairs of endings. The values are those of the pair with the highest work of separation less the cost of its two cuts, which is the potential's less what the bare slabs gain in DFT. Band edges are those of the unstrained bulk crystals in HSE06, plus any spin–orbit shift from r²SCAN in VASP, lined up by the atoms' potentials in each slab's middle, and followed to the interface along any field there.", "check_against_measurements": {"summary": "The valence offsets were compared with published measurements on 103 pairs, whatever face was measured, and the conduction offsets on 40, many of them derived from measured gaps. They were 0.91 and 0.93 eV off (root mean square). Half of the valence offsets were within 0.38 eV, but 19 missed by over 1 eV, and the worst by 3.9 eV. Sorted afterwards, those with a face that is said to be made neutral by a partly filled plane, or with a warning of a field, did no better than predicting no change, and those with a gap of over 6 eV were about 1.2 eV off. The work and the dipole are unchecked. About a fifth of the library was added after this comparison: most of its magnets, ordered alloys and semimetals, every crystal of over 24 atoms, and those with Pr, Nd or a noble gas.", "properties": {"valence offset": {"bar": "missed, with a mean error in a change of 0.92 eV, against a bar of 0.35 and 1.76 for predicting no change", "least_change_taken_as_resolved": "0.95 eV"}, "conduction offset": {"bar": "missed, with a mean error in a change of 0.70 eV, against a bar of 0.35 and 1.42 for predicting no change", "least_change_taken_as_resolved": "0.95 eV"}}}, "known_limit": "Our DFT code often warns that a k-mesh, which is shifted off Γ, lacks the crystal's symmetry. For 107 bulk crystals with that warning, the HSE06 gaps were within 0.1 eV of VASP's. Its effect on the slabs is untested.", "warnings": ["Nothing tests how far the two crystals would react in time, or whether this interface could be grown. Other faces, endings or oxygen contents can give very different values."], "caution": "Some of these results are doubtful; see the notes after them.", "substrate": {"formula": "ZnSnO3", "space_group": "R3c", "lattice_lengths_A": [5.268, 5.268, 13.991], "face": "(11-20)", "cells_in_the_ending": 1, "outer_planes_before_relaxing": "O₃, Zn₂Sn₂ at 1.0 Å, O₃ at 1.9 Å, O₃ at 2.8 Å", "on_the_relaxed_bare_face": "each element's outermost atom lies at a depth of 0.0 Å for O, 0.9 Å for Zn and 1.1 Å for Sn", "hse06_gap_eV": 3.15, "r2scan_rvv10_gap_without_spin_orbit_coupling_eV": 1.97, "spin_orbit_coupling_included": true, "bare_ionisation_energy_eV": 8.79, "bare_electron_affinity_eV": 5.64}, "film": {"formula": "Mg2Ge", "space_group": "Fm-3m", "lattice_lengths_A": [6.343, 6.343, 6.343], "face": "(110)", "cells_in_the_ending": 1, "outer_planes_before_relaxing": "Mg₂Ge, Mg₂Ge at 2.2 Å", "on_the_relaxed_bare_face": "each element's outermost atom lies at a depth of 0.0 Å for Ge and 0.1 Å for Mg", "note": "The lattice lengths are the unstrained crystal's, and the bare levels the strained film's.", "hse06_gap_eV": 0.42, "r2scan_rvv10_gap_without_spin_orbit_coupling_eV": 0.39, "spin_orbit_coupling_included": true, "bare_ionisation_energy_eV": 4.02, "bare_electron_affinity_eV": 3.6}, "fit": "3 cells of Mg₂Ge(110) on 2 of ZnSnO₃(11-20), with [1-1-2] along [2-201], in 85.1 Å² and 230 atoms; the film is strained by +4.0% and −4.1% in the plane and +0.5% along its normal", "values": {"valence_offset_eV": 3.58, "conduction_offset_eV": 0.85, "work_of_separation_J_per_m2": 2.5, "shortest_distance_across_A": 1.92, "interface_dipole_eV": -1.19, "alignment": "a broken gap (type III), with the lower conduction edge in ZnSnO₃ and the higher valence edge in Mg₂Ge"}, "standard_errors": {"valence_offset_eV": 0.2, "conduction_offset_eV": 0.2, "interface_dipole_eV": 0.2}, "definitions": {"valence_offset_eV": "The film's valence edge less the substrate's.", "conduction_offset_eV": "The film's conduction edge less the substrate's.", "work_of_separation_J_per_m2": "The energy to part the interface into two relaxed slabs, with the film still strained.", "shortest_distance_across_A": "The shortest distance between an atom of the substrate and one of the film.", "interface_dipole_eV": "How far joining raises the film's levels against the substrate's, from where a common vacuum level puts them.", "standard_errors": "Rough allowances for tied endings, a field in a slab, charge in r²SCAN's bands or a semimetal's gap on the k-mesh. They aren't statistical, and leave out the method's own error."}, "search": ["the learned potential PET-MAD, with D3's dispersion, relaxed 32 placings, and has a work of separation of 2.61 J/m² for this one", "ZnSnO₃ ends, before relaxing and in one cell of its face, in O₃, Zn₂Sn₂ at 1.0 Å, O₃ at 1.9 Å, O₃ at 2.8 Å", "Mg₂Ge ends, before relaxing and in one cell of its face, in Mg₂Ge, Mg₂Ge at 2.2 Å"], "other_endings": [], "bonding": "shortest distance across 1.92 Å (Mg–O, the film's atom first); contacts within 1.17 times their covalent radii and 0.7 Å of both atoms' shortest: Mg–O 12.9 per nm² at 1.92–2.15 Å, Ge–O 1.2 per nm² at 2.01 Å, Ge–Zn 2.4 per nm² at 2.46–2.58 Å, Ge–Sn 1.2 per nm² at 2.64 Å", "structure": {"cell_A": [[0.584, 7.642, 0.0], [-11.135, 0.0, 0.0], [0.0, 0.0, 53.76]], "symbols": "O O O Zn Zn Sn Sn O O O O O O Zn Zn Sn Sn O O O O O O Zn Zn Sn Sn O O O O O O Zn Zn Sn Sn O O O O O O Zn Zn Sn Sn O O O O O O Zn Zn Sn Sn O O O O O O Zn Zn Sn Sn O O O O O O Zn Zn Sn Sn O O O O O O Zn Zn Sn Sn O O O O O O Zn Zn Sn Sn O O O O O O Zn Zn Sn Sn O O O O O O Zn Zn Sn Sn O O O O O O Zn Zn Sn Sn O O O O O O Zn Zn Sn Sn O O O Mg Mg Ge Mg Mg Ge Mg Mg Ge Mg Mg Ge Mg Mg Ge Mg Mg Ge Mg Mg Ge Mg Mg Ge Mg Mg Ge Mg Mg Ge Mg Mg Ge Mg Mg Ge Mg Mg Ge Mg Mg Ge Mg Mg Ge Mg Mg Ge Mg Mg Ge Mg Mg Ge Mg Mg Ge Mg Mg Ge Mg Mg Ge Mg Mg Ge Mg Mg Ge Mg Mg Ge Mg Mg Ge Mg Mg Ge Mg Mg Ge Mg Mg Ge Mg Mg Ge Mg Mg Ge", "substrate_atoms": 140, "positions_from_the_learned_potential_A": [[-1.23, 4.9, 7.05], [-4.9, 2.05, 7.36], [-2.94, 7.43, 7.42], [-11.04, 0.1, 8.06], [-0.15, 3.66, 7.93], [-3.16, 1.66, 8.25], [-2.65, 5.56, 8.17], [-2.99, 3.58, 8.87], [-4.6, 5.89, 8.86], [-1.39, 0.98, 9.05], [-4.17, 0.93, 9.86], [-1.81, 5.89, 9.98], [-0.3, 3.55, 9.98], [-2.46, 3.84, 10.77], [-2.16, 7.62, 10.82], [0.1, 5.47, 10.69], [-0.24, 1.67, 10.76], [-0.04, 7.38, 11.49], [-2.11, 2.05, 11.59], [-3.89, 4.78, 11.79], [-1.11, 4.78, 12.36], [-4.9, 2.05, 12.55], [-2.81, 7.38, 12.64], [0.58, 7.64, 13.39], [0.29, 3.82, 13.39], [-3.02, 1.66, 13.39], [-2.72, 5.48, 13.39], [-3.1, 3.56, 14.15], [-4.61, 5.88, 14.24], [-1.4, 0.96, 14.43], [-4.19, 0.96, 14.99], [-1.82, 5.88, 15.18], [-0.31, 3.56, 15.27], [-2.49, 3.82, 16.03], [-2.2, 7.64, 16.03], [0.06, 5.48, 16.03], [-0.23, 1.66, 16.03], [-0.02, 7.38, 16.78], [-2.12, 2.05, 16.87], [-3.9, 4.78, 17.06], [-1.11, 4.78, 17.62], [-4.9, 2.05, 17.82], [-2.81, 7.38, 17.91], [0.58, 7.64, 18.66], [0.29, 3.82, 18.66], [-3.02, 1.66, 18.66], [-2.72, 5.48, 18.66], [-3.1, 3.56, 19.41], [-4.61, 5.88, 19.5], [-1.42, 0.91, 19.73], [-4.18, 0.96, 20.29], [-1.83, 5.82, 20.5], [-0.24, 3.56, 20.61], [-2.51, 3.89, 21.27], [-2.25, 7.56, 21.29], [0.06, 5.48, 21.36], [-0.24, 1.63, 21.29], [-0.07, 7.36, 22.17], [-2.13, 2.1, 22.05], [-3.85, 4.8, 22.38], [-1.07, 4.79, 23.05], [-5.02, 2.18, 23.11], [-2.93, 7.39, 23.22], [-0.33, 0.27, 24.1], [0.25, 3.7, 24.04], [-3.13, 1.71, 23.7], [-2.75, 5.43, 24.15], [-3.11, 3.4, 24.76], [-4.78, 5.65, 24.68], [-1.87, 1.07, 25.18], [-6.79, 4.9, 7.05], [-10.47, 2.05, 7.36], [-8.51, 7.43, 7.42], [-5.47, 0.1, 8.06], [-5.72, 3.66, 7.93], [-8.73, 1.66, 8.25], [-8.22, 5.56, 8.17], [-8.56, 3.58, 8.87], [-10.17, 5.89, 8.86], [-6.96, 0.98, 9.05], [-9.74, 0.93, 9.86], [-7.37, 5.89, 9.98], [-5.87, 3.55, 9.98], [-8.02, 3.84, 10.77], [-7.72, 7.62, 10.82], [-5.47, 5.47, 10.69], [-5.81, 1.67, 10.76], [-5.6, 7.38, 11.49], [-7.68, 2.05, 11.59], [-9.46, 4.78, 11.79], [-6.68, 4.78, 12.36], [-10.47, 2.05, 12.55], [-8.37, 7.38, 12.64], [-4.98, 7.64, 13.39], [-5.28, 3.82, 13.39], [-8.58, 1.66, 13.39], [-8.29, 5.48, 13.39], [-8.66, 3.56, 14.15], [-10.18, 5.88, 14.24], [-6.97, 0.96, 14.43], [-9.76, 0.96, 14.99], [-7.39, 5.88, 15.18], [-5.88, 3.56, 15.27], [-8.06, 3.82, 16.03], [-7.77, 7.64, 16.03], [-5.51, 5.48, 16.03], [-5.8, 1.66, 16.03], [-5.59, 7.38, 16.78], [-7.68, 2.05, 16.87], [-9.46, 4.78, 17.06], [-6.68, 4.78, 17.62], [-10.47, 2.05, 17.82], [-8.37, 7.38, 17.91], [-4.98, 7.64, 18.66], [-5.28, 3.82, 18.66], [-8.58, 1.66, 18.66], [-8.29, 5.48, 18.66], [-8.66, 3.56, 19.41], [-10.18, 5.88, 19.5], [-6.98, 0.93, 19.7], [-9.78, 0.94, 20.26], [-7.4, 5.85, 20.45], [-5.82, 3.57, 20.53], [-8.04, 3.91, 21.27], [-8.3, 0.01, 21.16], [-5.47, 5.49, 21.28], [-5.81, 1.68, 21.26], [-5.53, 7.4, 22.04], [-7.72, 2.1, 21.99], [-9.53, 4.71, 22.61], [-6.78, 4.79, 22.77], [-10.59, 1.92, 23.18], [-8.14, 7.44, 23.05], [-5.0, 7.51, 23.92], [-5.33, 3.97, 23.84], [-8.47, 1.69, 23.83], [-8.29, 5.68, 23.9], [-7.37, 4.89, 25.43], [-9.68, 6.73, 25.15], [-6.77, 7.5, 26.8], [-0.0, 1.8, 46.65], [-1.22, 7.04, 46.64], [-2.66, 1.87, 46.71], [-3.67, 0.63, 44.47], [-1.66, 3.11, 44.47], [-2.37, 5.69, 44.52], [0.12, 1.89, 42.21], [-1.34, 6.95, 42.21], [-2.66, 1.87, 42.21], [-3.69, 0.62, 39.95], [-1.64, 3.12, 39.95], [-2.37, 5.69, 39.95], [0.12, 1.89, 37.7], [-1.34, 6.95, 37.7], [-2.66, 1.87, 37.7], [-3.69, 0.62, 35.45], [-1.64, 3.12, 35.45], [-2.37, 5.69, 35.45], [0.12, 1.89, 33.2], [-1.34, 6.95, 33.2], [-2.66, 1.87, 33.2], [-3.7, 0.62, 30.92], [-1.65, 3.13, 30.93], [-2.38, 5.69, 30.96], [0.04, 1.88, 28.69], [-1.24, 6.96, 28.82], [-2.65, 1.88, 28.75], [-3.3, 0.4, 26.53], [-1.76, 2.92, 26.24], [-2.07, 5.59, 26.71], [-3.52, 4.35, 46.65], [-5.32, 1.95, 46.64], [-6.18, 4.42, 46.71], [-7.19, 3.18, 44.47], [-5.18, 5.66, 44.47], [-6.47, 0.6, 44.52], [-3.4, 4.44, 42.21], [-5.45, 1.85, 42.21], [-6.18, 4.42, 42.21], [-7.21, 3.17, 39.95], [-5.15, 5.67, 39.95], [-6.47, 0.6, 39.95], [-3.4, 4.44, 37.7], [-5.45, 1.85, 37.7], [-6.18, 4.42, 37.7], [-7.21, 3.17, 35.45], [-5.15, 5.67, 35.45], [-6.47, 0.6, 35.45], [-3.4, 4.44, 33.2], [-5.45, 1.85, 33.2], [-6.18, 4.42, 33.2], [-7.2, 3.18, 30.92], [-5.17, 5.67, 30.92], [-6.46, 0.62, 30.92], [-3.45, 4.45, 28.62], [-5.33, 1.93, 28.58], [-6.22, 4.43, 28.72], [-7.49, 3.26, 26.43], [-5.85, 5.8, 26.3], [-6.01, 1.1, 26.04], [-7.04, 6.9, 46.65], [-8.84, 4.5, 46.64], [-9.7, 6.97, 46.71], [0.43, 5.73, 44.47], [-9.28, 0.56, 44.47], [-9.99, 3.15, 44.52], [-6.92, 6.99, 42.21], [-8.96, 4.4, 42.21], [-9.7, 6.97, 42.21], [0.41, 5.71, 39.95], [-9.26, 0.58, 39.95], [-9.99, 3.15, 39.95], [-6.92, 6.99, 37.7], [-8.96, 4.4, 37.7], [-9.7, 6.97, 37.7], [0.41, 5.71, 35.45], [-9.26, 0.58, 35.45], [-9.99, 3.15, 35.45], [-6.92, 6.99, 33.2], [-8.96, 4.4, 33.2], [-9.7, 6.97, 33.2], [0.41, 5.69, 30.99], [-9.24, 0.58, 30.97], [-10.0, 3.13, 30.98], [-6.96, 7.01, 28.74], [-9.03, 4.36, 28.75], [-9.68, 6.95, 28.82], [-10.63, 5.64, 26.52], [-9.28, 0.32, 26.5], [-10.14, 2.98, 26.45]], "relaxed_positions_A": [[-1.23, 4.9, 7.05], [-4.9, 2.05, 7.36], [-2.94, 7.43, 7.42], [-11.04, 0.1, 8.06], [-0.15, 3.66, 7.93], [-3.16, 1.66, 8.25], [-2.65, 5.56, 8.17], [-2.99, 3.58, 8.87], [-4.6, 5.89, 8.86], [-1.39, 0.98, 9.05], [-4.17, 0.93, 9.86], [-1.81, 5.89, 9.98], [-0.3, 3.55, 9.98], [-2.46, 3.84, 10.77], [-2.16, 7.62, 10.82], [0.1, 5.47, 10.69], [-0.24, 1.67, 10.76], [-0.04, 7.38, 11.49], [-2.11, 2.05, 11.59], [-3.89, 4.78, 11.79], [-1.11, 4.78, 12.36], [-4.9, 2.05, 12.55], [-2.81, 7.38, 12.64], [0.58, 7.64, 13.39], [0.29, 3.82, 13.39], [-3.02, 1.66, 13.39], [-2.72, 5.48, 13.39], [-3.1, 3.56, 14.15], [-4.61, 5.88, 14.24], [-1.4, 0.96, 14.43], [-4.19, 0.96, 14.99], [-1.82, 5.88, 15.18], [-0.31, 3.56, 15.27], [-2.49, 3.82, 16.03], [-2.2, 7.64, 16.03], [0.06, 5.48, 16.03], [-0.23, 1.66, 16.03], [-0.02, 7.38, 16.78], [-2.12, 2.05, 16.87], [-3.9, 4.78, 17.06], [-1.11, 4.78, 17.62], [-4.9, 2.05, 17.82], [-2.81, 7.38, 17.91], [0.58, 7.64, 18.66], [0.29, 3.82, 18.66], [-3.02, 1.66, 18.66], [-2.72, 5.48, 18.66], [-3.1, 3.56, 19.41], [-4.61, 5.88, 19.5], [-1.42, 0.93, 19.7], [-4.19, 0.96, 20.26], [-1.82, 5.83, 20.48], [-0.26, 3.56, 20.59], [-2.51, 3.88, 21.3], [-2.28, 7.56, 21.3], [0.05, 5.47, 21.37], [-0.26, 1.62, 21.29], [-0.08, 7.36, 22.17], [-2.16, 2.07, 22.04], [-3.86, 4.82, 22.36], [-1.09, 4.76, 23.03], [-5.01, 2.2, 23.05], [-2.94, 7.39, 23.2], [-0.32, 0.3, 24.12], [0.22, 3.69, 24.09], [-3.15, 1.7, 23.71], [-2.77, 5.45, 24.17], [-3.17, 3.39, 24.76], [-4.81, 5.67, 24.67], [-1.89, 1.08, 25.18], [-6.79, 4.9, 7.05], [-10.47, 2.05, 7.36], [-8.51, 7.43, 7.42], [-5.47, 0.1, 8.06], [-5.72, 3.66, 7.93], [-8.73, 1.66, 8.25], [-8.22, 5.56, 8.17], [-8.56, 3.58, 8.87], [-10.17, 5.89, 8.86], [-6.96, 0.98, 9.05], [-9.74, 0.93, 9.86], [-7.37, 5.89, 9.98], [-5.87, 3.55, 9.98], [-8.02, 3.84, 10.77], [-7.72, 7.62, 10.82], [-5.47, 5.47, 10.69], [-5.81, 1.67, 10.76], [-5.6, 7.38, 11.49], [-7.68, 2.05, 11.59], [-9.46, 4.78, 11.79], [-6.68, 4.78, 12.36], [-10.47, 2.05, 12.55], [-8.37, 7.38, 12.64], [-4.98, 7.64, 13.39], [-5.28, 3.82, 13.39], [-8.58, 1.66, 13.39], [-8.29, 5.48, 13.39], [-8.66, 3.56, 14.15], [-10.18, 5.88, 14.24], [-6.97, 0.96, 14.43], [-9.76, 0.96, 14.99], [-7.39, 5.88, 15.18], [-5.88, 3.56, 15.27], [-8.06, 3.82, 16.03], [-7.77, 7.64, 16.03], [-5.51, 5.48, 16.03], [-5.8, 1.66, 16.03], [-5.59, 7.38, 16.78], [-7.68, 2.05, 16.87], [-9.46, 4.78, 17.06], [-6.68, 4.78, 17.62], [-10.47, 2.05, 17.82], [-8.37, 7.38, 17.91], [-4.98, 7.64, 18.66], [-5.28, 3.82, 18.66], [-8.58, 1.66, 18.66], [-8.29, 5.48, 18.66], [-8.66, 3.56, 19.41], [-10.18, 5.88, 19.5], [-6.97, 0.94, 19.65], [-9.79, 0.94, 20.24], [-7.4, 5.88, 20.44], [-5.83, 3.58, 20.51], [-8.06, 3.92, 21.29], [-8.31, 0.03, 21.2], [-5.48, 5.5, 21.29], [-5.82, 1.69, 21.23], [-5.52, 7.4, 22.01], [-7.73, 2.08, 21.9], [-9.52, 4.75, 22.57], [-6.79, 4.79, 22.76], [-10.61, 1.93, 23.16], [-8.07, 7.48, 23.12], [-5.07, 7.53, 23.92], [-5.33, 3.97, 23.84], [-8.42, 1.79, 23.81], [-8.3, 5.69, 23.9], [-7.37, 4.91, 25.44], [-9.68, 6.74, 25.15], [-6.76, 7.48, 26.84], [-0.01, 1.8, 46.67], [-1.23, 7.04, 46.66], [-2.67, 1.87, 46.73], [-3.68, 0.63, 44.49], [-1.67, 3.1, 44.49], [-2.38, 5.69, 44.55], [0.11, 1.89, 42.23], [-1.35, 6.94, 42.23], [-2.67, 1.87, 42.23], [-3.7, 0.61, 39.98], [-1.64, 3.12, 39.98], [-2.38, 5.69, 39.98], [0.11, 1.89, 37.72], [-1.35, 6.94, 37.72], [-2.67, 1.87, 37.72], [-3.7, 0.61, 35.47], [-1.64, 3.12, 35.47], [-2.38, 5.69, 35.47], [0.11, 1.89, 33.22], [-1.35, 6.94, 33.22], [-2.67, 1.87, 33.22], [-3.72, 0.62, 30.96], [-1.66, 3.13, 30.96], [-2.4, 5.68, 30.96], [0.02, 1.89, 28.72], [-1.24, 6.97, 28.85], [-2.66, 1.88, 28.77], [-3.31, 0.41, 26.57], [-1.8, 2.93, 26.26], [-2.09, 5.59, 26.71], [-3.53, 4.34, 46.67], [-5.33, 1.94, 46.66], [-6.19, 4.42, 46.73], [-7.19, 3.17, 44.49], [-5.19, 5.65, 44.49], [-6.48, 0.59, 44.55], [-3.41, 4.44, 42.23], [-5.45, 1.85, 42.23], [-6.19, 4.41, 42.23], [-7.22, 3.16, 39.98], [-5.16, 5.67, 39.98], [-6.48, 0.59, 39.98], [-3.41, 4.44, 37.72], [-5.45, 1.85, 37.72], [-6.19, 4.41, 37.72], [-7.22, 3.16, 35.47], [-5.16, 5.67, 35.47], [-6.48, 0.59, 35.47], [-3.41, 4.44, 33.22], [-5.45, 1.85, 33.22], [-6.19, 4.41, 33.22], [-7.21, 3.16, 30.95], [-5.17, 5.66, 30.96], [-6.47, 0.61, 30.91], [-3.48, 4.44, 28.64], [-5.33, 1.92, 28.61], [-6.24, 4.41, 28.71], [-7.53, 3.27, 26.42], [-5.83, 5.78, 26.32], [-6.02, 1.11, 26.04], [-7.04, 6.89, 46.67], [-8.85, 4.49, 46.66], [-9.7, 6.96, 46.73], [0.43, 5.72, 44.49], [-9.29, 0.56, 44.49], [-10.0, 3.14, 44.55], [-6.92, 6.98, 42.23], [-8.97, 4.39, 42.23], [-9.71, 6.96, 42.23], [0.4, 5.71, 39.98], [-9.26, 0.57, 39.98], [-10.0, 3.14, 39.98], [-6.92, 6.98, 37.72], [-8.97, 4.39, 37.72], [-9.71, 6.96, 37.72], [0.4, 5.71, 35.47], [-9.26, 0.57, 35.47], [-10.0, 3.14, 35.47], [-6.92, 6.98, 33.22], [-8.97, 4.39, 33.22], [-9.71, 6.96, 33.22], [0.4, 5.69, 31.02], [-9.25, 0.58, 30.99], [-10.0, 3.13, 30.98], [-6.98, 6.98, 28.77], [-9.03, 4.37, 28.77], [-9.7, 6.96, 28.82], [-10.63, 5.63, 26.53], [-9.27, 0.3, 26.51], [-10.18, 2.96, 26.45]], "largest_force_eV_per_A": 0.05}, "notes_on_the_results": {"warnings": ["The slab of ZnSnO₃ carries a field, by which its levels are put 0.29 eV lower at the interface than in its middle. The values are less sure for that.", "In r²SCAN's narrower gaps the two crystals' bands overlap, so charge that passes between them may make the offsets too small.", "The joined cell has rearranged, moving an atom of O in ZnSnO₃ by 2.2 Å, and another search could end elsewhere.", "The crystals have begun to react or mix, and the values include that. These atoms have lost at least half of their shortest bonds to their own crystal, and are bonded to the other: 1 O of ZnSnO₃ (from Zn to Mg) and 1 O of ZnSnO₃ (from Sn to Mg)."]}, "run_times": ["structure search with the learned potential PET-MAD and D3 (230 atoms): 696 s on 16 vCPUs (AMD EPYC).", "r²SCAN+rVV10 potentials and edges of a bulk crystal in our DFT code, 2 runs (3 to 10 atoms): 4 to 10 s each on 16 vCPUs (AMD EPYC).", "HSE06 band edges of a bulk crystal in our DFT code, 2 runs (3 to 10 atoms): 9 to 19 s each on 16 vCPUs (AMD EPYC).", "r²SCAN+rVV10 relaxation of a slab in our DFT code, 3 runs (90 to 230 atoms): 83 to 486 s each on 16 vCPUs (Intel Xeon).", "r²SCAN+rVV10 single point of a slab in our DFT code, 3 runs (90 to 230 atoms): 76 to 619 s each on 16 vCPUs (AMD EPYC, Intel Xeon)."]}